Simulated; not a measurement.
{"formula": "Cu2CrTi3S8", "space_group": "R-3m", "property": "Bader charges", "method": {"name": "r²SCAN, with Bader's analysis of the density", "program": "our DFT code", "known_error": "In our tests on over 100 crystals, our DFT code's and VASP's mean charges of an element differed by 0.01 e in the median, and by about 0.3 e at most, in perchlorates, where our DFT code's match a calculation with all the electrons."}, "notes": ["A Bader charge is not an oxidation state: in a salt it's usually smaller, and in an alloy it also counts how the atoms share the space.", "Our own script averages the atoms' charges, and gives any maximum of the density on a bond between two like atoms of a non-metal or metalloid to those atoms.", "Electrons between the atoms, as in an electride, count as an atom's unless the density has a maximum there.", "The remaining notes are on the crystal's structure and ground state.", "Without a U, r²SCAN can turn an insulating sulfide or selenide with moments into a metal, as r²SCAN did GaV₄S₈ in our tests, though most such metals had no gap in HSE06 either.", "r²SCAN can give a metal moments that are too large, or that the real one lacks, and can choose the wrong order."], "caution": "The crystal's structure or ground state is in some doubt; see the notes after the results.", "values": {"mean_charges_e": {"Cu": 0.62, "Cr": 1.4, "Ti": 1.82, "S": -1.01}, "mean_basin_volumes_Å3": {"Cu": 13.3, "Cr": 9.7, "Ti": 9.0, "S": 22.9}}, "structure": {"cell": {"a": 7.005, "c": 17.423}, "sites": [["Cu", "6c", 0, 0, 0.3742], ["Cr", "3a", 0, 0, 0], ["Ti", "9d", 0.5, 0, 0.5], ["S", "6c", 0, 0, 0.2455], ["S", "18h", 0.1587, 0.8413, 0.0843]], "relaxed_in": "r²SCAN", "starting_structure": "a guess, made by putting other elements into another crystal's structure, and relaxing or resizing it with learned potentials"}, "ground_state": {"method": "r²SCAN", "program": "our DFT code", "energy_above_hull_meV_per_atom": 2, "magnetic_order": "ferrimagnetic", "kind_of_order_is_decided_in_this_method": false}, "notes_on_the_results": {"notes": ["The remaining notes are on the crystal's structure and ground state.", "The magnetic order is undecided, since the lowest states are too close to rank with confidence."]}, "run_times": {"this_property": ["Our DFT code, r²SCAN single point with Bader charges (28 atoms, 196 k-points, spin-polarised): 78 s on 16 vCPUs (AMD EPYC)."]}}